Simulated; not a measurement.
{"formula": "Pd3V4Te16", "space_group": "C2/m", "property": "orbital make-up of the electronic states", "method": {"name": "r²SCAN+rVV10, with Löwdin's projections of the states", "program": "our DFT code", "known_error": "In our tests on 61 crystals, our DFT code and VASP agreed within 0.05 eV on a centre and 1 point on a share nine times in ten, but another choice of orbitals often changes a share by 10 to 60% of itself, and typically moves a centre by 0.1 eV, or by 0.3 for an early metal's d and 0.7 for a metal's p."}, "notes": ["Our DFT code projects the states on free atoms' orbitals, made orthogonal by Löwdin's method, and our own script averages over energy, so counts and shares are approximate.", "A shell's centre is the mean energy of the middle 80% of its filled states, over all its element's atoms, and its marks are the means around their 10% and 90% points. Its count includes its share of the bonds, so a formally empty shell has one too.", "Energies are from the Fermi level, and states are counted down to −12 eV, or −17 for V 3d, Te 5s and Te 5p. A shell may have gaps between its marks, so its centre is a mean and needn't be a level. Weight in a distant band can pull a mark far out, and the centre too.", "Densities of states are of both spins, and are converged to about 5%, except beside narrow peaks and in dips. Those at the Fermi level are averaged over about 0.1 eV, so beside a steep edge they take in its tail.", "The rest of the states lies in shells that aren't named, such as most elements' outer s, or in no orbital, as between the atoms. Most metals' empty p shells aren't projected on, so their neighbours' counts and shares take in part of that weight.", "These states are calculated without spin–orbit coupling, which would split Te 5p.", "The remaining notes are on the crystal's structure and ground state.", "r²SCAN+rVV10 can give a metal moments that are too large, or that the real one lacks, and can choose the wrong order."], "structure": {"cell": {"a": 20.961, "b": 3.793, "c": 17.522, "beta": 120.49}, "sites": [["Pd", "2a", 0, 0, 0], ["Pd", "4i", 0.1694, 0, 0.7003], ["V", "4i", 0.2919, 0, 0.4182], ["V", "4i", 0.4173, 0, 0.1504], ["Te", "4i", 0.0209, 0, 0.2645], ["Te", "4i", 0.1035, 0, 0.5218], ["Te", "4i", 0.1224, 0, 0.9856], ["Te", "4i", 0.1884, 0, 0.8665], ["Te", "4i", 0.2236, 0, 0.2477], ["Te", "4i", 0.305, 0, 0.5865], ["Te", "4i", 0.4302, 0, 0.3174], ["Te", "4i", 0.4603, 0, 0.8757]], "relaxed_in": "r²SCAN+rVV10", "starting_structure": "a guess, made by putting other elements into another crystal's structure, and relaxing or resizing it with learned potentials"}, "values": {"filled_shells": {"Pd 4d": {"electrons_per_atom": 9.2, "centre_eV": -3.79, "lower_mark_eV": -5.2, "upper_mark_eV": -2.1}, "V 3d": {"electrons_per_atom": 3.9, "centre_eV": -1.6, "lower_mark_eV": -4.5, "upper_mark_eV": -0.3}, "Te 5s": {"electrons_per_atom": 1.9, "centre_eV": -11.33, "lower_mark_eV": -12.7, "upper_mark_eV": -7.1}, "Te 5p": {"electrons_per_atom": 4.2, "centre_eV": -2.99, "lower_mark_eV": -5.5, "upper_mark_eV": -0.8}}, "states_at_the_fermi_level_per_eV_per_atom": 0.38, "mean_states_per_eV_per_atom_in_ranges_from_the_fermi_level": {"−1.5 to 0 eV": 0.75, "−0.3 to 0 eV": 0.55, "0 to 0.3 eV": 0.33, "0 to 1.5 eV": 0.48}, "shares_at_the_fermi_level_percent": {"Te 5p": 56, "V 3d": 34, "Pd 4d": 4, "Te 5s": 2, "the rest": 3}, "states_at_the_fermi_level_per_eV_per_atom_of_its_element": {"Pd 4d": 0.13, "V 3d": 0.75, "Te 5s": 0.011, "Te 5p": 0.31}}, "ground_state": {"method": "r²SCAN+rVV10", "program": "our DFT code", "energy_above_hull_meV_per_atom": 86, "magnetic_order": "ferrimagnetic", "kind_of_order_is_decided_in_this_method": false}, "notes_on_the_results": {"notes": ["Within 1.5 eV of the Fermi level the density of states, per eV and atom and averaged over about 0.1 eV, is highest (0.92) at −1.25 eV. Within 1.5 eV of the Fermi level it is lowest (0.31) at +0.25 eV."]}, "run_times": {"this_property": ["Our DFT code, r²SCAN+rVV10 single point with density of states (23 atoms, 10×10×10 k-mesh, 18×18×18 k-mesh for the density of states, spin-polarised): 85 min on 32 vCPUs (Intel Xeon)."]}}